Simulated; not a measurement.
{"material": "R-3m Bi₂Te₂Se(0001) on Pm-3m LaAlO₃(110)", "family": "junctions of semiconductors and insulators", "design": {"substrate": "LaAlO3 Pm-3m", "film": "Bi2Te2Se", "fit": 1}, "method": "One abrupt interface between two stoichiometric slabs in vacuum, at 0 K, with the film strained to the substrate. Indices are on the axes of each space group's standard setting. Each crystal was relaxed beforehand in r²SCAN+rVV10 in VASP. The learned potential PET-MAD ranked its faces and endings, and with D3 chose the arrangement, and but for magnetic metals and some other magnets set the film's thinning and inner displacements and each slab's far face, which DFT holds as they are. r²SCAN+rVV10 in our DFT code (PAW, 480 eV, dipole correction) relaxed up to 6 Å on each side of the interface, and the same atoms of each slab alone, for up to three pairs of endings. The values are those of the pair with the highest work of separation less the cost of its two cuts, which is the potential's less what the bare slabs gain in DFT. Band edges are those of the unstrained bulk crystals in HSE06, plus any spin–orbit shift, lined up by the atoms' potentials in each slab's middle, and followed to the interface along any field there. The spin–orbit shifts of Bi₂Te₂Se are HSE06's own, on that build. They're how far the whole zone's edges move, against the mean potential, when the coupling is turned on. The spin–orbit shifts of LaAlO₃ are from r²SCAN in VASP.", "check_against_measurements": {"summary": "The valence offsets were compared with published measurements on 103 pairs, whatever face was measured, and the conduction offsets on 40, many of them derived from measured gaps. They were 0.91 and 0.93 eV off (root mean square). Half of the valence offsets were within 0.38 eV, but 19 missed by over 1 eV, and the worst by 3.9 eV. Sorted afterwards, those with a face that is said to be made neutral by a partly filled plane, or with a warning of a field, did no better than predicting no change, and those with a gap of over 6 eV were about 1.2 eV off. The work and the dipole are unchecked. About a fifth of the library was added after this comparison: most of its magnets, ordered alloys and semimetals, every crystal of over 24 atoms, and those with Pr, Nd or a noble gas.", "properties": {"valence offset": {"bar": "missed, with a mean error in a change of 0.92 eV, against a bar of 0.35 and 1.76 for predicting no change", "least_change_taken_as_resolved": "0.95 eV"}, "conduction offset": {"bar": "missed, with a mean error in a change of 0.70 eV, against a bar of 0.35 and 1.42 for predicting no change", "least_change_taken_as_resolved": "0.95 eV"}}}, "known_limit": "Our DFT code often warns that a k-mesh, which is shifted off Γ, lacks the crystal's symmetry. For 107 bulk crystals with that warning, the HSE06 gaps were within 0.1 eV of VASP's. Its effect on the slabs is untested.", "warnings": ["Nothing tests how far the two crystals would react in time, or whether this interface could be grown. Other faces, endings or oxygen contents can give very different values."], "caution": "Some of these results are doubtful; see the notes after them.", "substrate": {"formula": "LaAlO3", "space_group": "Pm-3m", "lattice_lengths_A": [3.775, 3.775, 3.775], "face": "(110)", "cells_in_the_ending": 1, "outer_planes_before_relaxing": "O, LaAlO at 1.3 Å, O₂ at 2.7 Å (the cut goes through a plane of O₂, and leaves it partly filled, with O)", "on_the_relaxed_bare_face": "each element's outermost atom lies at a depth of 0.0 Å for O, 0.9 Å for La and 1.1 Å for Al", "hse06_gap_eV": 4.87, "r2scan_rvv10_gap_without_spin_orbit_coupling_eV": 4.0, "spin_orbit_coupling_included": true, "bare_ionisation_energy_eV": 7.39, "bare_electron_affinity_eV": 2.52}, "film": {"formula": "Bi2Te2Se", "space_group": "R-3m", "lattice_lengths_A": [4.306, 4.306, 30.945], "face": "(0001)", "cells_in_the_ending": 1, "outer_planes_before_relaxing": "Te, Bi at 1.8 Å", "on_the_relaxed_bare_face": "each element's outermost atom lies at a depth of 0.0 Å for Te, 1.8 Å for Bi and 3.6 Å for Se", "note": "The lattice lengths are the unstrained crystal's, and the bare levels the strained film's.", "hse06_gap_eV": 0.24, "r2scan_rvv10_gap_without_spin_orbit_coupling_eV": 0.54, "spin_orbit_coupling_included": true, "bare_ionisation_energy_eV": 5.42, "bare_electron_affinity_eV": 5.18}, "fit": "5 cells of Bi₂Te₂Se(0001) on 4 of LaAlO₃(110), with [10-10] along [001], in 80.6 Å² and 215 atoms; the film is strained by +1.2% and −0.8% in the plane and +0.6% along its normal", "values": {"valence_offset_eV": 1.99, "conduction_offset_eV": -2.64, "work_of_separation_J_per_m2": 0.37, "shortest_distance_across_A": 3.21, "interface_dipole_eV": 0.01, "alignment": "straddling (type I), with the lower conduction edge in Bi₂Te₂Se and the higher valence edge in Bi₂Te₂Se"}, "standard_errors": {}, "definitions": {"valence_offset_eV": "The film's valence edge less the substrate's.", "conduction_offset_eV": "The film's conduction edge less the substrate's.", "work_of_separation_J_per_m2": "The energy to part the interface into two relaxed slabs, with the film still strained.", "shortest_distance_across_A": "The shortest distance between an atom of the substrate and one of the film.", "interface_dipole_eV": "How far joining raises the film's levels against the substrate's, from where a common vacuum level puts them."}, "search": ["the learned potential PET-MAD, with D3's dispersion, relaxed 32 placings, and has a work of separation of 0.46 J/m² for this one", "LaAlO₃ ends, before relaxing and in one cell of its face, in O, LaAlO at 1.3 Å, O₂ at 2.7 Å (the cut goes through a plane of O₂, and leaves it partly filled, with O)", "Bi₂Te₂Se ends, before relaxing and in one cell of its face, in Te, Bi at 1.8 Å"], "other_endings": [], "bonding": "shortest distance across 3.21 Å (Te–O, the film's atom first); contacts within 1.17 times their covalent radii and 0.7 Å of both atoms' shortest: Te–La 5.0 per nm² at 3.57–3.88 Å", "structure": {"cell_A": [[-7.55, 0.0, 0.0], [-3.775, -10.677, 0.0], [0.0, 0.0, 61.44]], "symbols": "O La Al O O O La Al O O O La Al O O O La Al O O O La Al O O O La Al O O O La Al O O O La Al O O O La Al O O O La Al O O O La Al O O O La Al O O O La Al O O O La Al O O O La Al O O O La Al O O O La Al O O O La Al O O O La Al O O O La Al O O O La Al O O O La Al O O O La Al O O O La Al O O O La Al O O O La Al O O O La Al O O O La Al O O Te Bi Se Bi Te Te Bi Se Bi Te Te Bi Se Bi Te Te Bi Se Bi Te Te Bi Se Bi Te Te Bi Se Bi Te Te Bi Se Bi Te Te Bi Se Bi Te Te Bi Se Bi Te Te Bi Se Bi Te Te Bi Se Bi Te Te Bi Se Bi Te Te Bi Se Bi Te Te Bi Se Bi Te Te Bi Se Bi Te", "substrate_atoms": 140, "positions_from_the_learned_potential_A": [[-5.66, -1.01, 6.51], [-7.55, -0.06, 7.47], [-5.66, -2.51, 7.58], [-7.55, -2.81, 7.41], [-5.66, -4.06, 8.72], [-5.66, -1.44, 9.04], [-7.55, -2.69, 10.22], [-9.44, -10.67, 10.19], [-3.77, -10.66, 10.19], [-5.66, -1.27, 11.6], [-5.66, -3.96, 11.49], [-7.55, -5.34, 12.87], [-5.66, -2.67, 12.87], [-7.55, -2.67, 12.87], [-5.66, -4.0, 14.2], [-5.66, -1.33, 14.2], [-7.55, -2.67, 15.54], [-5.66, -5.34, 15.54], [-7.55, -5.34, 15.54], [-5.66, -1.33, 16.87], [-5.66, -4.0, 16.87], [-7.55, -5.34, 18.21], [-5.66, -2.67, 18.21], [-7.55, -2.67, 18.21], [-5.67, -3.95, 19.6], [-5.66, -1.27, 19.47], [-7.55, -2.69, 20.87], [-5.66, -5.34, 20.89], [-7.55, -5.32, 20.89], [-5.61, -1.46, 22.02], [-5.65, -4.1, 22.38], [-7.55, -5.4, 23.66], [-5.65, -2.54, 23.46], [-7.55, -2.76, 23.54], [-5.67, -1.07, 24.56], [-1.89, -1.01, 6.51], [-3.77, -0.06, 7.47], [-1.89, -2.51, 7.58], [-3.77, -2.81, 7.41], [-1.89, -4.06, 8.72], [-1.89, -1.44, 9.04], [-3.78, -2.69, 10.22], [-5.66, -10.67, 10.19], [-7.55, -10.66, 10.19], [-1.89, -1.27, 11.6], [-1.89, -3.96, 11.49], [-3.77, -5.34, 12.87], [-1.89, -2.67, 12.87], [-3.77, -2.67, 12.87], [-1.89, -4.0, 14.2], [-1.89, -1.33, 14.2], [-3.77, -2.67, 15.54], [-1.89, -5.34, 15.54], [-3.77, -5.34, 15.54], [-1.89, -1.33, 16.87], [-1.89, -4.0, 16.87], [-3.77, -5.34, 18.21], [-1.89, -2.67, 18.21], [-3.77, -2.67, 18.21], [-1.88, -3.95, 19.6], [-1.89, -1.27, 19.47], [-3.78, -2.7, 20.85], [-9.43, -5.34, 20.89], [-3.77, -5.32, 20.87], [-1.94, -1.46, 22.02], [-1.89, -4.1, 22.39], [-3.77, -5.41, 23.62], [-1.9, -2.54, 23.47], [-3.77, -2.82, 23.66], [-1.88, -1.08, 24.57], [-5.66, -6.35, 6.51], [-7.55, -5.4, 7.47], [-5.66, -7.85, 7.58], [-7.55, -8.15, 7.41], [-5.66, -9.4, 8.72], [-5.66, -6.78, 9.04], [-7.55, -8.03, 10.22], [-5.66, -5.33, 10.19], [-7.55, -5.32, 10.19], [-5.66, -6.61, 11.6], [-5.66, -9.3, 11.49], [-3.77, 0.0, 12.87], [-5.66, -8.01, 12.87], [-7.55, -8.01, 12.87], [-5.66, -9.34, 14.2], [-5.66, -6.67, 14.2], [-7.55, -8.01, 15.54], [-1.89, 0.0, 15.54], [-3.77, 0.0, 15.54], [-5.66, -6.67, 16.87], [-5.66, -9.34, 16.87], [-3.77, 0.0, 18.21], [-5.66, -8.01, 18.21], [-7.55, -8.01, 18.21], [-5.65, -9.29, 19.6], [-5.66, -6.6, 19.47], [-7.55, -8.03, 20.86], [-1.89, -0.0, 20.89], [-7.55, -10.63, 20.87], [-5.66, -6.8, 22.02], [-5.65, -9.43, 22.39], [-3.77, -0.07, 23.62], [-5.66, -7.87, 23.46], [-7.55, -8.14, 23.59], [-5.69, -6.42, 24.57], [-9.44, -6.35, 6.51], [-3.77, -5.4, 7.47], [-9.44, -7.85, 7.58], [-3.77, -8.15, 7.41], [-9.44, -9.4, 8.72], [-9.44, -6.78, 9.04], [-3.78, -8.03, 10.22], [-1.89, -5.33, 10.19], [-3.77, -5.32, 10.19], [-9.44, -6.61, 11.6], [-9.44, -9.3, 11.49], [0.0, 0.0, 12.87], [-9.44, -8.01, 12.87], [-3.77, -8.01, 12.87], [-9.44, -9.34, 14.2], [-9.44, -6.67, 14.2], [-3.77, -8.01, 15.54], [-5.66, 0.0, 15.54], [0.0, 0.0, 15.54], [-9.44, -6.67, 16.87], [-9.44, -9.34, 16.87], [0.0, 0.0, 18.21], [-9.44, -8.01, 18.21], [-3.77, -8.01, 18.21], [-9.45, -9.29, 19.6], [-9.43, -6.61, 19.47], [-3.78, -8.03, 20.85], [-5.66, -0.0, 20.88], [-7.55, -0.01, 20.9], [-9.44, -6.8, 22.02], [-9.44, -9.44, 22.38], [-7.55, -0.06, 23.64], [-9.44, -7.87, 23.46], [-3.77, -8.12, 23.61], [-9.41, -6.41, 24.57], [-8.75, -5.71, 54.93], [-10.03, -7.84, 53.18], [-3.75, -5.71, 51.33], [-8.81, -9.98, 49.49], [-10.09, -7.84, 47.74], [-3.76, -5.71, 44.57], [-8.8, -9.98, 42.81], [-10.06, -7.84, 40.96], [-3.78, -5.7, 39.12], [-5.05, -7.84, 37.36], [-10.05, -7.84, 34.19], [-3.77, -5.71, 32.44], [-8.84, -5.71, 30.62], [-10.03, -7.82, 28.77], [-3.82, -5.64, 27.11], [-4.97, -7.84, 54.93], [-6.25, -9.97, 53.18], [-7.52, -7.84, 51.33], [-1.26, -1.43, 49.49], [-6.31, -9.98, 47.74], [-7.53, -7.84, 44.57], [-1.25, -1.44, 42.81], [-6.29, -9.98, 40.96], [-7.55, -7.84, 39.12], [-8.83, -9.98, 37.36], [-6.27, -9.98, 34.19], [-7.54, -7.84, 32.44], [-5.04, -7.82, 30.61], [-6.33, -9.97, 28.8], [-7.59, -7.89, 27.0], [-1.2, -1.44, 54.93], [-2.48, -3.57, 53.18], [-3.75, -1.43, 51.33], [-8.81, -5.7, 49.49], [-2.54, -3.57, 47.74], [-3.76, -1.44, 44.57], [-8.8, -5.71, 42.81], [-2.51, -3.57, 40.96], [-3.78, -1.43, 39.12], [-5.05, -3.57, 37.36], [-2.5, -3.57, 34.19], [-3.77, -1.44, 32.44], [-1.27, -1.42, 30.66], [-2.5, -3.54, 28.81], [-3.8, -1.44, 27.06], [-8.75, -9.98, 54.93], [-6.25, -1.43, 53.18], [-3.75, -9.98, 51.33], [-5.04, -3.57, 49.49], [-6.31, -1.43, 47.74], [-3.76, -9.98, 44.57], [-5.03, -3.57, 42.81], [-6.29, -1.44, 40.96], [-3.78, -9.98, 39.12], [-1.28, -1.43, 37.36], [-6.27, -1.44, 34.19], [-3.77, -9.98, 32.44], [-8.85, -10.01, 30.56], [-6.28, -1.45, 28.71], [-3.82, -9.93, 27.05], [-4.97, -3.57, 54.93], [-6.25, -5.7, 53.18], [-7.52, -3.57, 51.33], [-5.04, -7.84, 49.49], [-6.31, -5.7, 47.74], [-7.53, -3.57, 44.57], [-5.03, -7.84, 42.81], [-6.29, -5.71, 40.96], [-7.55, -3.57, 39.12], [-8.83, -5.7, 37.36], [-6.27, -5.71, 34.19], [-7.54, -3.57, 32.44], [-5.04, -3.57, 30.57], [-6.33, -5.72, 28.73], [-7.6, -3.61, 26.95]], "relaxed_positions_A": [[-5.66, -1.01, 6.51], [-7.55, -0.06, 7.47], [-5.66, -2.51, 7.58], [-7.55, -2.81, 7.41], [-5.66, -4.06, 8.72], [-5.66, -1.44, 9.04], [-7.55, -2.69, 10.22], [-9.44, -10.67, 10.19], [-3.77, -10.66, 10.19], [-5.66, -1.27, 11.6], [-5.66, -3.96, 11.49], [-7.55, -5.34, 12.87], [-5.66, -2.67, 12.87], [-7.55, -2.67, 12.87], [-5.66, -4.0, 14.2], [-5.66, -1.33, 14.2], [-7.55, -2.67, 15.54], [-5.66, -5.34, 15.54], [-7.55, -5.34, 15.54], [-5.66, -1.33, 16.87], [-5.66, -4.0, 16.87], [-7.55, -5.34, 18.21], [-5.66, -2.67, 18.21], [-7.55, -2.67, 18.21], [-5.67, -3.95, 19.61], [-5.66, -1.26, 19.48], [-7.55, -2.69, 20.87], [-5.66, -5.34, 20.9], [-7.55, -5.31, 20.91], [-5.63, -1.46, 22.04], [-5.65, -4.08, 22.4], [-7.55, -5.38, 23.65], [-5.66, -2.52, 23.49], [-7.55, -2.77, 23.59], [-5.66, -1.05, 24.57], [-1.89, -1.01, 6.51], [-3.77, -0.06, 7.47], [-1.89, -2.51, 7.58], [-3.77, -2.81, 7.41], [-1.89, -4.06, 8.72], [-1.89, -1.44, 9.04], [-3.78, -2.69, 10.22], [-5.66, -10.67, 10.19], [-7.55, -10.66, 10.19], [-1.89, -1.27, 11.6], [-1.89, -3.96, 11.49], [-3.77, -5.34, 12.87], [-1.89, -2.67, 12.87], [-3.77, -2.67, 12.87], [-1.89, -4.0, 14.2], [-1.89, -1.33, 14.2], [-3.77, -2.67, 15.54], [-1.89, -5.34, 15.54], [-3.77, -5.34, 15.54], [-1.89, -1.33, 16.87], [-1.89, -4.0, 16.87], [-3.77, -5.34, 18.21], [-1.89, -2.67, 18.21], [-3.77, -2.67, 18.21], [-1.88, -3.95, 19.61], [-1.89, -1.27, 19.48], [-3.77, -2.7, 20.86], [-9.44, -5.34, 20.9], [-3.78, -5.31, 20.89], [-1.92, -1.45, 22.04], [-1.9, -4.08, 22.4], [-3.78, -5.39, 23.63], [-1.9, -2.52, 23.49], [-3.78, -2.82, 23.68], [-1.89, -1.05, 24.58], [-5.66, -6.35, 6.51], [-7.55, -5.4, 7.47], [-5.66, -7.85, 7.58], [-7.55, -8.15, 7.41], [-5.66, -9.4, 8.72], [-5.66, -6.78, 9.04], [-7.55, -8.03, 10.22], [-5.66, -5.33, 10.19], [-7.55, -5.32, 10.19], [-5.66, -6.61, 11.6], [-5.66, -9.3, 11.49], [-3.77, 0.0, 12.87], [-5.66, -8.01, 12.87], [-7.55, -8.01, 12.87], [-5.66, -9.34, 14.2], [-5.66, -6.67, 14.2], [-7.55, -8.01, 15.54], [-1.89, 0.0, 15.54], [-3.77, 0.0, 15.54], [-5.66, -6.67, 16.87], [-5.66, -9.34, 16.87], [-3.77, 0.0, 18.21], [-5.66, -8.01, 18.21], [-7.55, -8.01, 18.21], [-5.65, -9.28, 19.61], [-5.67, -6.6, 19.48], [-7.55, -8.03, 20.86], [-1.89, -0.0, 20.89], [-7.55, -10.63, 20.89], [-5.66, -6.79, 22.04], [-5.65, -9.42, 22.39], [-3.78, -0.05, 23.61], [-5.66, -7.86, 23.49], [-7.55, -8.15, 23.62], [-5.68, -6.4, 24.58], [-9.44, -6.35, 6.51], [-3.77, -5.4, 7.47], [-9.44, -7.85, 7.58], [-3.77, -8.15, 7.41], [-9.44, -9.4, 8.72], [-9.44, -6.78, 9.04], [-3.78, -8.03, 10.22], [-1.89, -5.33, 10.19], [-3.77, -5.32, 10.19], [-9.44, -6.61, 11.6], [-9.44, -9.3, 11.49], [0.0, 0.0, 12.87], [-9.44, -8.01, 12.87], [-3.77, -8.01, 12.87], [-9.44, -9.34, 14.2], [-9.44, -6.67, 14.2], [-3.77, -8.01, 15.54], [-5.66, 0.0, 15.54], [0.0, 0.0, 15.54], [-9.44, -6.67, 16.87], [-9.44, -9.34, 16.87], [0.0, 0.0, 18.21], [-9.44, -8.01, 18.21], [-3.77, -8.01, 18.21], [-9.45, -9.28, 19.61], [-9.43, -6.6, 19.48], [-3.77, -8.03, 20.87], [-5.66, -0.0, 20.89], [-7.55, 0.0, 20.9], [-9.44, -6.79, 22.04], [-9.45, -9.42, 22.39], [-7.55, -0.05, 23.66], [-9.44, -7.86, 23.49], [-3.78, -8.12, 23.64], [-9.42, -6.39, 24.58], [-8.75, -5.7, 55.06], [-10.03, -7.84, 53.31], [-3.75, -5.7, 51.46], [-8.81, -9.97, 49.63], [-10.09, -7.84, 47.87], [-3.76, -5.71, 44.7], [-8.8, -9.97, 42.94], [-10.07, -7.84, 41.1], [-3.78, -5.7, 39.25], [-5.05, -7.84, 37.5], [-10.05, -7.84, 34.33], [-3.77, -5.7, 32.57], [-8.82, -5.71, 30.74], [-10.04, -7.83, 28.88], [-3.8, -5.67, 27.19], [-4.97, -7.84, 55.06], [-6.25, -9.97, 53.31], [-7.53, -7.84, 51.46], [-1.26, -1.43, 49.63], [-6.31, -9.97, 47.87], [-7.53, -7.84, 44.7], [-1.25, -1.43, 42.94], [-6.29, -9.97, 41.1], [-7.56, -7.84, 39.25], [-8.83, -9.97, 37.5], [-6.27, -9.98, 34.33], [-7.55, -7.84, 32.57], [-5.04, -7.83, 30.74], [-6.33, -9.98, 28.9], [-7.58, -7.88, 27.11], [-1.2, -1.43, 55.06], [-2.48, -3.57, 53.31], [-3.75, -1.43, 51.46], [-8.81, -5.7, 49.63], [-2.54, -3.57, 47.87], [-3.76, -1.44, 44.7], [-8.8, -5.7, 42.94], [-2.52, -3.57, 41.1], [-3.78, -1.43, 39.25], [-5.05, -3.57, 37.5], [-2.5, -3.57, 34.33], [-3.77, -1.43, 32.57], [-1.26, -1.43, 30.76], [-2.53, -3.55, 28.92], [-3.79, -1.45, 27.15], [-8.75, -9.97, 55.06], [-6.25, -1.43, 53.31], [-3.75, -9.97, 51.46], [-5.04, -3.57, 49.63], [-6.31, -1.43, 47.87], [-3.76, -9.98, 44.7], [-5.03, -3.57, 42.94], [-6.29, -1.43, 41.1], [-3.78, -9.97, 39.25], [-1.28, -1.43, 37.5], [-6.27, -1.44, 34.33], [-3.77, -9.97, 32.57], [-8.84, -9.99, 30.7], [-6.28, -1.44, 28.84], [-3.81, -9.94, 27.15], [-4.97, -3.57, 55.06], [-6.25, -5.7, 53.31], [-7.53, -3.57, 51.46], [-5.04, -7.84, 49.63], [-6.31, -5.7, 47.87], [-7.53, -3.57, 44.7], [-5.03, -7.84, 42.94], [-6.29, -5.7, 41.1], [-7.56, -3.57, 39.25], [-8.83, -5.7, 37.5], [-6.27, -5.71, 34.33], [-7.55, -3.57, 32.57], [-5.05, -3.57, 30.7], [-6.32, -5.71, 28.86], [-7.59, -3.6, 27.09]], "largest_force_eV_per_A": 0.072}, "notes_on_the_results": {"warnings": ["LaAlO₃'s bare levels, and so the dipole, are those of its partly filled plane, and may be far from a real surface's. So may the line-up, where the crystals hardly bond.", "Spin–orbit coupling may close or invert Bi₂Te₂Se's gap, so its edges may be out by a few tenths of an eV.", "The comparison with measurements had no search of the whole zone, and took every spin–orbit shift from r²SCAN, so it doesn't test how the edges of Bi₂Te₂Se are found here."]}, "run_times": ["structure search with the learned potential PET-MAD and D3 (215 atoms): 581 s on 16 vCPUs (AMD EPYC).", "r²SCAN+rVV10 potentials and edges of a bulk crystal in our DFT code, 2 runs (5 atoms): 4 to 8 s each on 16 vCPUs (AMD EPYC).", "HSE06 band edges of a bulk crystal in our DFT code, 2 runs (5 atoms): 5 to 10 s each on 16 vCPUs (AMD EPYC).", "r²SCAN+rVV10 relaxation of a slab in our DFT code, 3 runs (75 to 215 atoms): 51 to 675 s each on 16 vCPUs (AMD EPYC, Intel Xeon).", "r²SCAN+rVV10 single point of a slab in our DFT code, 3 runs (75 to 215 atoms): 83 to 539 s each on 16 vCPUs (AMD EPYC, Intel Xeon).", "HSE06 band edges of LaAlO₃, at listed points and over the zone, in our DFT code (5 atoms): 9 s on 16 vCPUs (AMD EPYC).", "HSE06 band edges of Bi₂Te₂Se, at listed points and over the zone, in our DFT code (5 atoms): 17 s on 16 vCPUs (Intel Xeon).", "HSE06 band edges of Bi₂Te₂Se over the zone, without and with spin–orbit coupling, each started from r²SCAN, in our DFT code (5 atoms): 172 s on 16 vCPUs (Intel Xeon)."]}